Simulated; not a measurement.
{"property": "nucleation of a metal on a surface: a small cluster, flat against heaped", "metal": "Ir", "atoms": 6, "substrate": "α-cristobalite SiO₂(101) with 4.9 Cl per nm²", "series": ["Ir clusters on α-cristobalite SiO₂(101) with 4.9 Cl per nm², by the number of atoms", "Clusters of 6 atoms on α-cristobalite SiO₂(101) with 4.9 Cl per nm², by the metal", "Clusters of 6 Ir atoms, by the substrate"], "slab": "The slab was cut from the bulk crystal, with two sheets of tetrahedra. Its lowest layers are held at the bulk's places, and their cut bonds are capped with H. Its top was annealed with the learned potential PET-MAD-S 1.6, and r²SCAN+rVV10 then chose among several forms. Its cell has 104 atoms.", "method": "Plane-wave PAW DFT, with a dipole correction, a 2×2 k-mesh and 0.03 eV of Gaussian smearing, from which the energies are extrapolated to none. r²SCAN+rVV10 (cutoff 570 eV) chose the structures. PBEsol (510 eV) and rev-vdW-DF2 (510 eV) relaxed those again wherever they give a value, with no wider search. All are on r²SCAN+rVV10's lattice. HSE06+D3(BJ) (510 eV) gives single points on r²SCAN+rVV10's structures. In the DFT code each final energy had a search for lower electronic states with collinear spins, which doesn't try every magnetic order. There is no spin–orbit, zero-point or thermal term, and no vibrations were calculated. The free atom is in each method's lowest state, which needn't be the real atom's.", "search": "The learned potentials PET-MAD-S v1.6.0 and PET-OMat-S v1.0.0 (with D3) and a third one relaxed 586 random, grown and altered starts, and any that split or came within 4.3 Å of its periodic image was dropped. r²SCAN+rVV10 at 450 eV on a 1×1 k-mesh shifted off Γ began to relax 20 of their low structures, and went on with 10, of which 4 had the full settings. A potential also chose some of the relaxations' steps, but every structure here ends on DFT's own forces (at most 0.06 eV/Å, or 0.08 in the other relaxed methods).", "definitions": "A cluster is heaped if an atom sits on top of others, or stands over 1.2 Å above one and clearly further from the slab, so an upright one counts. Any other is called flat, and can be tilted, puckered or even three-dimensional. Either may be a saddle. One under which a bond of the slab has parted counts apart, as reacted. Reactions, alloying and defects weren't searched for. But for their difference, the energies are of the lower of flat and heaped, and a positive binding is a gain.", "known_errors": "This method missed our own marks against measurements. In r²SCAN+rVV10, dimers' binding on metals had a median error of 47% (0.09 eV; always guessing the measured median gives 34%), too strong in 6 of 14, with the right sign in 10 of 11 changes over 0.1 eV. Lone atoms' binding, nearly all on metals, had a median error of 26% (0.53 eV; always guessing the measured median gives 15%), too strong in 21 of 26, with the right sign in 48 of 62 changes over 0.1 eV. Whether the flat cluster of six is the lower gave the observed wetting in 50 of 59 pairs, and wrongly said 'wets' in 9 and 'does not wet' in 0, while guessing that metals alone are wetted gets 50. No nitride, silica or passivated face was among these. A search of twice the effort from another seed, on 25 random pairs of this sort, ended over 0.1 eV lower for 8 of 129 structures and as much higher for 1 (by at most 1.2 eV, or 11% of that one's binding against free atoms). It found 6 forms that the first hadn't, and missed 3. With a denser mesh (and a metal one layer thicker) or a wider sheet, the binding per atom of 12 clusters of four against free atoms moved by at most 0.09 eV (2%). Heaped less flat moved by at most 0.11 eV (10% of its mean size), but for one case whose new search missed the lowest heap, by 2.0 eV.", "doubts": ["Some of these results are doubtful; see the notes after them."], "energies_eV": {"binding per atom, against lone adatoms": {"r²SCAN+rVV10": 2.58, "PBEsol": 2.64, "rev-vdW-DF2": 2.7, "HSE06+D3(BJ)": 2.14}, "binding of the last atom, against a lone adatom": {"r²SCAN+rVV10": 2.88, "PBEsol": 2.77}, "energy per atom over the bulk metal": {"r²SCAN+rVV10": 3.39, "PBEsol": 3.43, "rev-vdW-DF2": 3.25}, "binding per atom, against free atoms": {"r²SCAN+rVV10": 4.18, "PBEsol": 4.95, "rev-vdW-DF2": 4.46, "HSE06+D3(BJ)": 3.69}, "binding against two clusters, of 4 and 2 atoms": {"r²SCAN+rVV10": 4.74, "HSE06+D3(BJ)": 4.32}, "binding against two clusters, of 3 and 3 atoms": {"r²SCAN+rVV10": 5.33, "rev-vdW-DF2": 5.58}}, "agreement_on_the_sign": {"binding per atom, against lone adatoms": "all 4 methods agree"}, "forms_not_found": {"flat": "Of the flat structures that r²SCAN+rVV10 followed, 2 became heaped and 4 reacted with the surface."}, "reacted_over_the_lowest_intact_in_r²SCAN+rVV10_eV": -3.41, "structures_in_r²SCAN+rVV10": {"surface_cell_ang": [[12.86, 0.0], [-2.05, 12.69]], "heaped": {"shape": "three-dimensional", "raised_atoms": 3, "distances_between_neighbours_ang": [2.34, 2.37, 2.38, 2.4, 2.41, 2.44, 2.46, 2.46, 2.47], "each_atom's_nearest_in_the_slab_ang": ["Cl 2.50", "Cl 3.62", "Cl 2.48", "Cl 2.41", "Cl 4.22", "Cl 4.70"], "heights_over_the_clean_slab's_highest_atom_but_H_ang": [1.48, 2.05, 1.18, 0.56, 2.93, 3.46], "largest_move_of_a_slab_atom_but_H_ang": 0.23, "bader_charge_e": -0.07, "atoms'_Hirshfeld_moments_muB": [0.5, 1.6, 0.7, 0.7, 1.0, 1.1], "moment_of_the_cell_muB": 6.0, "highest_filled_and_lowest_empty_level_on_the_mesh_from_the_vacuum_eV": [-4.41, -3.9], "binding_within_the_cluster_lifted_off_and_frozen_eV": 23.77, "binding_of_that_frozen_cluster_to_the_slab_eV": 1.33, "distance_to_its_periodic_image_ang": 9.8, "atoms_from_its_middle_ang": ["Ir -1.50 -0.92 -0.46", "Ir 0.65 -1.75 0.10", "Ir 1.66 0.33 -0.76", "Ir -0.54 1.12 -1.38", "Ir -1.22 0.97 0.99", "Ir 0.94 0.25 1.51"], "nearest_slab_atoms_ang": ["Cl -0.22 3.28 -2.40", "Cl 3.47 0.25 -2.45", "Cl -2.10 -2.79 -2.01", "O -0.43 -1.10 -3.85", "Si -0.25 2.60 -4.35", "O 0.67 1.29 -4.49"]}, "reacted": {"shape": "three-dimensional", "distances_between_neighbours_ang": [2.3, 2.3, 2.34, 2.34, 2.37, 2.38, 2.44, 3.28, 3.3, 3.32], "each_atom's_nearest_in_the_slab_ang": ["Si 3.51", "Cl 2.44", "Cl 2.23, Si 2.28", "O 3.19, Si 3.27", "Cl 2.22, Si 2.30", "Cl 2.42"], "heights_over_the_clean_slab's_highest_atom_but_H_ang": [1.03, 0.2, 0.53, 0.91, 0.49, 0.2], "slab_bonds_parted": {"Cl–Si": 2}, "largest_move_of_a_slab_atom_but_H_ang": 2.76, "bader_charge_e": -0.37, "atoms'_Hirshfeld_moments_muB": [0.4, 0.2, 0.0, 0.4, 0.2, 0.6], "moment_of_the_cell_muB": 2.0, "highest_filled_and_lowest_empty_level_on_the_mesh_from_the_vacuum_eV": [-5.61, -5.17], "distance_to_its_periodic_image_ang": 8.4, "atoms_from_its_middle_ang": ["Ir -0.09 -1.13 0.47", "Ir 2.30 0.99 -0.36", "Ir 2.17 -1.42 -0.03", "Ir 0.11 1.15 0.35", "Ir -2.21 1.38 -0.07", "Ir -2.28 -0.98 -0.36"], "nearest_slab_atoms_ang": ["Cl -3.59 2.46 1.29", "Cl 3.89 -2.48 0.92", "Si 2.04 -1.38 -2.30", "Si -1.72 1.77 -2.29", "Cl -2.58 -3.30 -0.96", "Cl 3.26 3.18 -0.84", "O 3.53 -0.73 -2.54", "O -0.39 2.71 -2.39", "O -2.94 2.67 -2.94", "O 0.86 -0.52 -3.03"]}}, "states_in_HSE06+D3(BJ)": {"heaped": {"moment_of_the_cell_muB": 6.0, "highest_filled_and_lowest_empty_level_on_the_mesh_from_the_vacuum_eV": [-4.59, -3.52]}, "clean slab": {"band_edges_from_the_vacuum_on_a_2x2_mesh_through_Gamma_eV": [-9.26, -1.52]}}, "lone_adatom": {"binding_against_the_free_atom_eV": {"r²SCAN+rVV10": 1.6, "PBEsol": 2.3, "rev-vdW-DF2": 1.76, "HSE06+D3(BJ)": 1.55}, "in_r²SCAN+rVV10": {"each_atom's_nearest_in_the_slab_ang": ["Cl 2.26, Cl 2.27"], "heights_over_the_clean_slab's_highest_atom_but_H_ang": [-0.14], "largest_move_of_a_slab_atom_but_H_ang": 0.53, "bader_charge_e": -0.03, "atoms'_Hirshfeld_moments_muB": [1.0], "moment_of_the_cell_muB": 1.0, "highest_filled_and_lowest_empty_level_on_the_mesh_from_the_vacuum_eV": [-4.81, -3.51]}}, "free_atom's_unpaired_electrons": {"r²SCAN+rVV10": 3.0, "PBEsol": 3.0, "rev-vdW-DF2": 3.0, "HSE06+D3(BJ)": 3.0}, "bulk_metal_cohesive_energy_eV": {"r²SCAN+rVV10": 7.58, "PBEsol": 8.38, "rev-vdW-DF2": 7.71}, "clean_slab_in_r²SCAN+rVV10": {"band_edges_from_the_vacuum_on_a_2x2_mesh_through_Gamma_eV": [-8.56, -1.8]}, "other_runs": "Those of the lone adatom, the clean slab and the other references are in this pair's record of two atoms, and each smaller cluster's in its own.", "notes_on_the_results": {"doubts": ["Under the heaped cluster of 5, a slab atom over 4.5 Å away moved by 0.5 Å, so its energy may include a change of the surface itself.", "The lowest cluster of 2 lies at another depth than this size's, by over 1.5 Å. So a binding that counts from such a one includes a change of place, and can be large and of either sign.", "With 1, 2, 3, 4, 5 and 6 Ir a reacted structure lies lower in r²SCAN+rVV10, so the intact ones that the energies use are only metastable.", "The program questioned the state or energy of the heaped cluster in PBEsol (saddle_point) and the heaped cluster in HSE06+D3(BJ) (unconfirmed_state)."]}, "run_times": ["relaxations with a learned potential, and not DFT, 5 runs (110 atoms): 1 to 21 s each on one shared H100.", "search for a cluster's structures on the learned potential PET-MAD-S v1.6.0 (110 atoms): 897 s on 8 vCPUs (Intel Xeon).", "search for a cluster's structures on the learned potential PET-OMat-S v1.0.0 (110 atoms): 731 s on 8 vCPUs (Intel Xeon).", "r²SCAN+rVV10 points of a first look at a cluster, in the DFT code, 9 runs (110 atoms): 200 to 711 s each on 8 vCPUs (AMD EPYC, AMD EPYC 9755, Intel Xeon).", "r²SCAN+rVV10 points of a first look at a cluster (first steps chosen on PET-MAD-S v1.6.0, corrected to them), in the DFT code, 7 runs (110 atoms): 369 to 981 s each on 8 vCPUs (AMD EPYC 9755, Intel Xeon).", "r²SCAN+rVV10 points of a first look at a cluster (first steps chosen on PET-OMat-S v1.0.0, corrected to them), in the DFT code, 4 runs (110 atoms): 430 to 831 s each on 8 vCPUs (AMD EPYC 9755, Intel Xeon).", "r²SCAN+rVV10 points that relax a cluster, in the DFT code, 5 runs (110 atoms): 203 to 451 s each on 8 vCPUs (AMD EPYC, AMD EPYC 9755, Intel Xeon).", "r²SCAN+rVV10 points that relax a cluster (first steps chosen on PET-MAD-S v1.6.0, corrected to them), in the DFT code, 4 runs (110 atoms): 1,163 to 5,275 s each on 8 vCPUs (AMD EPYC 9755, Intel Xeon).", "r²SCAN+rVV10 points that relax a cluster (first steps chosen on PET-OMat-S v1.0.0, corrected to them), in the DFT code (110 atoms): 580 s on 8 vCPUs (Intel Xeon).", "r²SCAN+rVV10 points that relax a cluster, with the search for lower states, in the DFT code, 5 runs (110 atoms): 817 to 4,769 s each on 16 vCPUs (AMD EPYC, Intel Xeon).", "r²SCAN+rVV10 points that relax a cluster, with the search for lower states (first steps chosen on PET-OMat-S v1.0.0, corrected to them), in the DFT code (110 atoms): 645 s on 16 vCPUs (Intel Xeon).", "PBEsol points that relax a cluster, with the search for lower states, in the DFT code (110 atoms): 696 s on 16 vCPUs (AMD EPYC 9755).", "rev-vdW-DF2 points that relax a cluster, with the search for lower states, in the DFT code (110 atoms): 1,291 s on 16 vCPUs (AMD EPYC 9755).", "HSE06+D3(BJ) single point of a cluster on its slab, with the search for lower states, in the DFT code (110 atoms): 406 s on one H100.", "r²SCAN+rVV10 single points of a cluster lifted off its slab, with the search for lower states, in the DFT code (6 atoms): 717 s on 8 vCPUs (AMD EPYC)."]}